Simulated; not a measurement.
{"subject": "Diffusion of Th along the coincidence interface of Ir(111) with TiN(001)", "series": ["Solutes and the host's own atoms diffusing along the coincidence interface of Ir(111) with TiN(001), in which the moving element changes", "Diffusion of Th along interfaces of Ir (fcc), in which the liner or cap changes"], "method": "Plane-wave PAW r²SCAN, at a cutoff of 570 eV, with no spin–orbit coupling, zero-point energy, tunnelling or entropy. The periodic cell has 184 sites and one defect, 9.8 Å from its images. Its size is fixed, as are the atoms at its second interface, 13.5 Å away through the Ir and 8.8 Å on the other side. The perfect crystal's cell has 108 sites, and meshes that are about as dense. A learned potential proposed the defect's forms and the hops between them, some of several atoms at once, from 4.5 Å into the Ir, where heights are negative, to 1.0 Å beyond the interface. The guest wasn't tried on the sites of the TiN or inside that, where it may lie lower. An optimiser of ours then relaxed on r²SCAN's forces the forms that might be lowest, and the forms and saddles of the lowest routes, aiming at 0.03 eV/Å, on 4 k-points and with a Gaussian smearing of 0.25 eV. Those runs had no spin. For some lesser hop it found only a path that stays under the route's top, and no saddle. Hops in which atoms pass from site to site in a ring round the cell were left out. Each relaxed hop was traced from end to end, in steps that move no atom by more than about 1 Å, so a short one may have no points but its ends and its top. No frequencies were calculated. Each energy is a single point on 25 k-points, with a search for lower electronic states, extrapolated from a smearing of 0.15 eV. There the program solves a few k-points and interpolates to the rest, and the search's trials take a coarser mesh. The other methods are such single points on r²SCAN's deciding structures, on 25 k-points, scaled to their own volume of Ir: PBEsol (480 eV, lengths × 0.9959) and RPBE (480 eV, lengths × 1.011). Lengths, charges and moments are r²SCAN's. A route is a chain of hops that carries Th on without end, at least partly along the named direction, and its migration barrier is its highest point over that defect's lowest form. A guest and its vacancy or extra atom travel together, within about half the cell's width, so routes on which they part are left out. Each activation energy counts from the lowest state in its own cell, so where the interface binds the mover it can have a higher one than the crystal and still carry more. An activation energy adds the cost of forming that defect from the lowest state of Th in the same cell, with the host's atoms taken from or given to the perfect crystal.", "known_errors": "In random cases without a gap, a second search, twice as hard and on another potential, changed the easiest direction's value by 0.03 eV on average (2% of the mean value), and by over 0.1 eV in 4 of 32, and the other direction's by 0.02 eV on average (1% of the mean value), and by over 0.1 eV in 3 of 32. In tests, mostly of metals' grain boundaries, a new search in a cell of about twice the area changed the easiest direction's value by 0.15 eV on average (8% of the mean value), and by over 0.1 eV in 7 of 12, and the other direction's by 0.13 eV on average (6% of the mean value), and by over 0.1 eV in 3 of 11. One ordered boundary or interface at 0 K isn't a real one, which is more disordered and has many routes.", "lab_check": "This sort missed its lab check, of activation energies along wires' interfaces. Differences between liners or caps were off by 0.39 eV, or 128% of their measured size. Real liners and caps are often amorphous, and ours are crystals.", "clean_interface": {"method": "r²SCAN", "surface_cells_of_wire_and_partner": [16, 11], "angle_between_their_shortest_lattice_vectors_deg": 4.3, "wire_strain_percent": 0, "partner_principal_strains_percent": [3.6, 0.3], "wire_thickness_A": 13.5, "partner_thickness_A": 8.8, "wire_atoms_in_a_full_layer": 16, "wire_atoms_added_at_the_interface": 0, "wires_outer_layers": [{"atoms": 16, "spacing_from_the_partners_first_layer_A": 2.41}], "pairs_across_the_interface": {"Ir-N": {"shortest_A": 2.13, "within_2.54_A": {"pairs_per_nm2": 3.9, "mean_A": 2.17}}, "Ir-Ti": {"shortest_A": 2.52, "within_3.61_A": {"pairs_per_nm2": 42.0, "mean_A": 2.97}}}, "work_of_separation_J_m2": 2.15, "work_of_parting_one_layer_within_the_wire_J_m2": 4.03, "found_by": "learned potentials' searches over translations and the number of the wire's atoms, with the lowest forms relaxed in r²SCAN. The orientation and termination were chosen, and the interface was kept sharp."}, "in_the_perfect_crystal": [{"defect": "Th on a site", "searched": {"PET-MAD": {"starts": 5, "forms": 1}, "r²SCAN": {"forms": 1}}, "forms": [{"form": "A", "Th": {"neighbours_A": {"Ir": [2.81, 2.81, 2.81, 2.81, 2.81, 2.81, 2.81, 2.81, 2.81, 2.81, 2.81, 2.81]}, "next_atom_beyond_those_A": 3.84, "Voronoi_volume_A3": 15.7, "from_the_nearest_Ir_site_A": 0.0, "Bader_charge_e": 1.69}, "over_the_lowest_form_eV": {"r²SCAN": 0.0}}], "lowest_form_over_the_lowest_state_of_Th_here_eV": {"r²SCAN": 0.0, "PBEsol": 0.0, "RPBE": 0.0}}, {"defect": "Th in place of Ir, with one Ir vacancy", "searched": {"PET-MAD": {"starts": 20, "forms": 4, "paths": 8}, "r²SCAN": {"forms": 2, "paths": 2}}, "forms": [{"form": "A", "Th": {"neighbours_A": {"Ir": [2.68, 2.68, 2.69, 2.69, 2.84, 2.85, 3.01, 3.01, 3.01, 3.01, 3.19, 3.48, 3.48]}, "next_atom_beyond_those_A": 3.87, "Voronoi_volume_A3": 18.1, "from_the_nearest_Ir_site_A": 0.49, "Bader_charge_e": 1.76}, "emptiest_Ir_site_before_it_was_emptied": {"neighbours_A": {"Ir": [2.72, 2.72, 2.72, 2.72, 2.72, 2.72, 2.72, 2.72, 2.72, 2.72, 2.72, 2.72]}, "next_atom_beyond_those_A": 3.84, "Voronoi_volume_A3": 14.2}, "nearest_atom_to_that_site_now_A": 2.23, "Th_to_that_A": 2.23, "over_the_lowest_form_eV": {"r²SCAN": 0.0}}, {"form": "B", "Th": {"neighbours_A": {"Ir": [2.81, 2.81, 2.81, 2.81, 2.81, 2.82, 2.82, 2.82, 2.82, 2.82, 2.83, 2.83]}, "next_atom_beyond_those_A": 3.82, "Voronoi_volume_A3": 15.8, "from_the_nearest_Ir_site_A": 0.03, "Bader_charge_e": 1.68}, "emptiest_Ir_site_before_it_was_emptied": {"neighbours_A": {"Ir": [2.72, 2.72, 2.72, 2.72, 2.72, 2.72, 2.72, 2.72, 2.72, 2.72, 2.72, 2.72]}, "next_atom_beyond_those_A": 3.84, "Voronoi_volume_A3": 14.2}, "nearest_atom_to_that_site_now_A": 2.6, "Th_to_that_A": 4.68, "over_the_lowest_form_eV": {"r²SCAN": 1.18}}], "lowest_form_over_the_lowest_state_of_Th_here_eV": {"r²SCAN": 0.45, "PBEsol": 0.73, "RPBE": 0.51}, "main_hops": [{"hop": 1, "between_forms": ["A", "A"], "atoms_that_move_A": [["Th", 1.74]], "Th_at_the_top": {"neighbours_A": {"Ir": [2.58, 2.58, 2.58, 2.58]}, "next_atom_beyond_those_A": 3.07, "Voronoi_volume_A3": 19.2, "Bader_charge_e": 1.76}, "top_over_its_two_ends_eV": {"r²SCAN": [0.26, 0.26]}, "top_over_the_lowest_form_eV": {"r²SCAN": 0.26}}, {"hop": 2, "between_forms": ["A", "B"], "atoms_that_move_A": [["Ir", 2.57]], "Ir_at_the_top": {"neighbours_A": {"Ir": [2.47, 2.48, 2.52, 2.53, 2.87, 2.9, 2.99, 3.06], "Th": [3.1]}, "next_atom_beyond_those_A": 3.52, "Voronoi_volume_A3": 17.7, "Bader_charge_e": -0.05}, "top_over_its_two_ends_eV": {"r²SCAN": [2.54, 1.36]}, "top_over_the_lowest_form_eV": {"r²SCAN": 2.54}}], "lowest_route_in_any_direction": {"hops_in_a_repeat": 7, "repeat_A": 2.72, "highest_hop": 2, "migration_barrier_eV": {"r²SCAN": 2.54, "PBEsol": 2.65, "RPBE": 2.35}}}, {"defect": "Th as an interstitial, or on a site beside an interstitial Ir atom", "not_calculated": "The learned potential put this defect's forms, and any routes that it found, over 1 eV above another's."}], "at_the_interface": [{"defect": "Th on a site", "searched": {"PET-MAD": {"starts": 48, "forms": 32}, "r²SCAN": {"forms": 2}}, "forms": [{"form": "A", "Th": {"height_A": -1.06, "neighbours_A": {"N": [2.38], "Ir": [2.81, 2.83, 2.84, 2.86, 2.87, 2.88, 2.9, 2.92, 2.93], "Ti": [3.21, 3.24, 3.26, 3.34]}, "next_atom_beyond_those_A": 3.76, "Voronoi_volume_A3": 16.5, "from_the_nearest_Ir_site_A": 0.17, "Bader_charge_e": 1.76}, "over_the_lowest_form_eV": {"r²SCAN": 0.0}}, {"form": "B", "Th": {"height_A": -1.05, "neighbours_A": {"N": [2.37], "Ir": [2.81, 2.83, 2.85, 2.85, 2.86, 2.86, 2.9, 2.93, 2.93], "Ti": [3.19, 3.25, 3.27, 3.32]}, "next_atom_beyond_those_A": 3.76, "Voronoi_volume_A3": 16.4, "from_the_nearest_Ir_site_A": 0.15, "Bader_charge_e": 1.76}, "over_the_lowest_form_eV": {"r²SCAN": 0.01}}], "lowest_form_over_the_lowest_state_of_Th_here_eV": {"r²SCAN": 0.0, "PBEsol": 0.0, "RPBE": 0.0}}, {"defect": "Th in place of Ir, with one Ir vacancy", "searched": {"PET-MAD": {"starts": 320, "forms": 294, "paths": 541}, "r²SCAN": {"forms": 28, "paths": 13, "further_tops_looked_at": 12}}, "forms": [{"form": "A", "Th": {"height_A": -2.59, "neighbours_A": {"Ir": [2.73, 2.75, 2.79, 2.83, 2.93, 2.94, 3.05, 3.06, 3.26, 3.32, 3.37, 3.38]}, "next_atom_beyond_those_A": 3.56, "Voronoi_volume_A3": 20.1, "from_the_nearest_Ir_site_A": 0.81, "Bader_charge_e": 1.86}, "emptiest_Ir_site_before_it_was_emptied": {"height_A": -1.24, "neighbours_A": {"Ti": [2.65, 3.04], "Ir": [2.66, 2.67, 2.68, 2.69, 2.7, 2.72, 2.73, 2.75, 2.84], "N": [2.88, 3.28]}, "next_atom_beyond_those_A": 3.65, "Voronoi_volume_A3": 14.6}, "nearest_atom_to_that_site_now_A": 1.89, "Th_to_that_A": 1.89, "over_the_lowest_form_eV": {"r²SCAN": 0.0}}, {"form": "B", "Th": {"height_A": -0.96, "neighbours_A": {"N": [2.52, 2.86], "Ir": [2.71, 2.73, 2.89, 2.97, 3.0, 3.07, 3.14, 3.19], "Ti": [2.96, 3.0]}, "next_atom_beyond_those_A": 3.67, "Voronoi_volume_A3": 18.5, "from_the_nearest_Ir_site_A": 0.52, "Bader_charge_e": 1.78}, "emptiest_Ir_site_before_it_was_emptied": {"height_A": -1.29, "neighbours_A": {"Ti": [2.56, 3.12], "Ir": [2.67, 2.67, 2.68, 2.68, 2.71, 2.72, 2.73, 2.8, 2.81], "N": [3.11, 3.21]}, "next_atom_beyond_those_A": 3.69, "Voronoi_volume_A3": 14.7}, "nearest_atom_to_that_site_now_A": 2.35, "Th_to_that_A": 2.35, "over_the_lowest_form_eV": {"r²SCAN": 0.5}}, {"form": "C", "Th": {"height_A": -0.97, "neighbours_A": {"N": [2.51, 2.94], "Ir": [2.71, 2.8, 2.89, 2.94, 2.96, 3.03, 3.16, 3.22], "Ti": [2.92, 3.07]}, "next_atom_beyond_those_A": 3.66, "Voronoi_volume_A3": 18.7, "from_the_nearest_Ir_site_A": 0.56, "Bader_charge_e": 1.77}, "emptiest_Ir_site_before_it_was_emptied": {"height_A": -1.3, "neighbours_A": {"Ti": [2.52], "Ir": [2.68, 2.68, 2.69, 2.69, 2.71, 2.72, 2.73, 2.77, 2.8]}, "next_atom_beyond_those_A": 3.14, "Voronoi_volume_A3": 14.8}, "nearest_atom_to_that_site_now_A": 2.3, "Th_to_that_A": 2.3, "over_the_lowest_form_eV": {"r²SCAN": 0.86}}, {"form": "D", "Th": {"height_A": -0.96, "neighbours_A": {"N": [2.61, 2.92], "Ir": [2.77, 2.79, 2.9, 2.93, 2.96, 3.02, 3.05, 3.09], "Ti": [2.86, 3.16]}, "next_atom_beyond_those_A": 3.57, "Voronoi_volume_A3": 18.9, "from_the_nearest_Ir_site_A": 0.47, "Bader_charge_e": 1.78}, "emptiest_Ir_site_before_it_was_emptied": {"height_A": -1.33, "neighbours_A": {"Ir": [2.66, 2.67, 2.68, 2.69, 2.7, 2.7, 2.71, 2.72, 2.74], "Ti": [2.67, 2.79], "N": [3.11, 3.13]}, "next_atom_beyond_those_A": 3.78, "Voronoi_volume_A3": 14.3}, "nearest_atom_to_that_site_now_A": 2.49, "Th_to_that_A": 2.49, "over_the_lowest_form_eV": {"r²SCAN": 1.06}}, {"form": "E", "Th": {"height_A": -0.95, "neighbours_A": {"N": [2.7, 2.75], "Ir": [2.79, 2.81, 2.91, 2.91, 2.98, 3.03, 3.03, 3.11], "Ti": [2.87, 3.13]}, "next_atom_beyond_those_A": 3.76, "Voronoi_volume_A3": 18.9, "from_the_nearest_Ir_site_A": 0.47, "Bader_charge_e": 1.79}, "emptiest_Ir_site_before_it_was_emptied": {"height_A": -1.32, "neighbours_A": {"Ti": [2.65, 2.83], "Ir": [2.65, 2.65, 2.68, 2.69, 2.71, 2.72, 2.73, 2.73, 2.74], "N": [3.05, 3.2]}, "next_atom_beyond_those_A": 3.81, "Voronoi_volume_A3": 14.3}, "nearest_atom_to_that_site_now_A": 2.5, "Th_to_that_A": 2.5, "over_the_lowest_form_eV": {"r²SCAN": 1.09}}], "lowest_form_over_the_lowest_state_of_Th_here_eV": {"r²SCAN": 0.12, "PBEsol": 0.56, "RPBE": 0.27}, "main_hops": [{"hop": 1, "between_forms": ["D", "E"], "atoms_that_move_A": [["Th", 2.19]], "Th_at_the_top": {"height_A": -1.01, "neighbours_A": {"Ir": [2.6, 2.63, 2.69], "Ti": [2.69]}, "next_atom_beyond_those_A": 3.05, "Voronoi_volume_A3": 20.4, "Bader_charge_e": 1.78}, "top_over_its_two_ends_eV": {"r²SCAN": [0.43, 0.39]}, "top_over_the_lowest_form_eV": {"r²SCAN": 1.48}}, {"hop": 2, "between_forms": ["C", "B"], "atoms_that_move_A": [["Ir", 3.11]], "Ir_at_the_top": {"height_A": -0.88, "neighbours_A": {"N": [2.3], "Ir": [2.49, 2.59], "Th": [2.56], "Ti": [2.59, 2.64]}, "next_atom_beyond_those_A": 3.0, "Voronoi_volume_A3": 17.9, "Bader_charge_e": -0.46}, "top_over_its_two_ends_eV": {"r²SCAN": [2.22, 2.57]}, "top_over_the_lowest_form_eV": {"r²SCAN": 3.08}}, {"hop": 3, "between_forms": ["one that isn't listed", "one that isn't listed"], "atoms_that_move_A": [["Ir", 3.0]], "Ir_at_the_top": {"height_A": -0.58, "neighbours_A": {"N": [2.06], "Ir": [2.4, 2.73], "Ti": [2.52], "Th": [2.67]}, "next_atom_beyond_those_A": 2.86, "Voronoi_volume_A3": 16.9, "Bader_charge_e": -0.45}, "top_over_the_lowest_form_eV": {"r²SCAN": 3.13}}], "lowest_route_along_[-101]": {"hops_in_a_repeat": 16, "repeat_A": {"[-101]": 2.72, "[1-21]": 9.42}, "highest_hop": 3, "migration_barrier_eV": {"r²SCAN": 3.13, "PBEsol": 2.76, "RPBE": 2.83}}, "lowest_route_along_[1-21]": {"hops_in_a_repeat": 16, "repeat_A": {"[-101]": 2.72, "[1-21]": 9.42}, "highest_hop": 3, "migration_barrier_eV": {"r²SCAN": 3.13, "PBEsol": 2.76, "RPBE": 2.83}}}, {"defect": "Th as an interstitial, or on a site beside an interstitial Ir atom", "not_calculated": "The learned potential put this defect's forms, and any routes that it found, over 1 eV above another's."}], "result": {"in the perfect crystal": {"carried_in_r²SCAN_by": "Th in place of Ir, with one Ir vacancy", "activation_energy_eV": {"r²SCAN": 3.0, "PBEsol": 3.38, "RPBE": 2.86}}, "along [-101]": {"carried_in_r²SCAN_by": "Th in place of Ir, with one Ir vacancy", "activation_energy_eV": {"r²SCAN": 3.25, "PBEsol": 3.32, "RPBE": 3.11}}, "along [1-21]": {"carried_in_r²SCAN_by": "Th in place of Ir, with one Ir vacancy", "activation_energy_eV": {"r²SCAN": 3.25, "PBEsol": 3.32, "RPBE": 3.11}}, "segregation_energy_eV_negative_if_bound": {"r²SCAN": -1.75, "PBEsol": -1.99, "RPBE": -1.79}, "easiest_top_over_the_lowest_state_in_the_perfect_crystal_eV": {"r²SCAN": 1.5, "PBEsol": 1.33, "RPBE": 1.31}, "easiest_direction_less_the_perfect_crystal_eV": {"r²SCAN": 0.26, "PBEsol": -0.06, "RPBE": 0.24}, "agreement": "The methods disagree on the sign. In PBEsol the activation energy is lower along the interface. In r²SCAN and RPBE the activation energy is higher along the interface. They span 0.32 eV, or 123% of the largest.", "with_the_segregation_energy_counted": {"about": "That difference plus the segregation energy is the change in the activation energy of the flux of Th, while it's dilute and in equilibrium with the perfect crystal. A strongly bound one soon fills its sites, and then gains less.", "easiest_direction_less_the_perfect_crystal_eV": {"r²SCAN": -1.49, "PBEsol": -2.05, "RPBE": -1.55}, "agreement": "The methods agree on the sign. In r²SCAN, PBEsol and RPBE that flux has a lower activation energy along the interface. They span 0.56 eV, or 27% of the largest."}, "log10_rates": {"about": "The common logarithm of (kT/h) exp(−E/kT), per second, with that activation energy as E. The prefactor is assumed, and entropies and correlation are left out, so it may be off by a few powers of ten.", "at_100_C": {"easiest direction": {"r²SCAN": -31.0, "PBEsol": -31.9, "RPBE": -29.1, "spread": 2.8}, "perfect crystal": {"r²SCAN": -27.6, "PBEsol": -32.8, "RPBE": -25.7, "spread": 7.1}}, "at_400_C": {"easiest direction": {"r²SCAN": -11.2, "PBEsol": -11.7, "RPBE": -10.1, "spread": 1.6}, "perfect crystal": {"r²SCAN": -9.3, "PBEsol": -12.2, "RPBE": -8.3, "spread": 3.9}}}}, "structures": {"of": "Th in place of Ir, with one Ir vacancy, at the interface, relaxed in r²SCAN", "cell_A": [[-2.7187, 9.4178, 0.0], [-10.8748, 0.0, 0.0], [0.2571, 1.3973, 22.3014]], "interface_at_z_A": 11.15, "symbols": "Ti N Ti N Ti N Ti N Ti N Ti N Ti N Ti N Ti N Ti N Ti N Ir Ir Ir Ir Ir Ir Ir Ir Ir Ir Ir Ir Ir Ir Ir Ir N N N N N N N N N N N Ti Ti Ti Ti Ti Ti Ti Ti Ti Ti Ti Ti N Ti N Ti N Ti N Ti N Ti N Ti N Ti N Ti N Ti N Ti N Ti N Ti N Ti N Ti N Ti N Ti N Ti N Ti N Ti N Ti N Ti N Ir Ir Ir Ir Ir Ir Ir Ir Ir Ir Ir Ir Ir Ir Ir Ir Ir Ir Ir Ir Ir Ir Ir Ir Ir Ir Ir Ir Ir Ir Ir Ir Ir Ir Ir Ir Ir Ir Ir Ir Ir Ir Ir Ir Ir Ir Ir Ir Ir Ir Ir Ir Ir Ir Ir Ir Ir Ir Ir Ir Ir Ir Ir Ir Ir Ir Ir Ir Ir Ir Ir Ir Ir Ir Ir Ir Ir Ir Th", "lowest_form_A": [[8.0, -3.96, 18.77], [10.11, -4.37, 18.76], [10.46, -2.0, 18.84], [1.76, -2.56, 18.61], [9.67, -6.52, 18.77], [11.78, -6.96, 18.81], [12.21, -4.51, 18.84], [3.54, -5.06, 18.79], [3.95, -3.01, 18.84], [5.96, -3.45, 18.52], [8.66, 0.41, 18.85], [10.9, -0.01, 18.61], [3.19, -7.45, 18.81], [5.22, -7.68, 18.72], [5.65, -5.52, 18.77], [7.66, -6.02, 18.47], [2.19, -0.53, 18.81], [4.23, -0.82, 18.7], [7.31, -8.08, 18.77], [6.63, 0.84, 18.51], [6.28, -1.28, 18.84], [8.4, -1.81, 18.75], [5.64, -7.23, 20.87], [4.22, -4.86, 20.9], [2.88, -2.5, 21.18], [1.54, -0.16, 21.24], [8.39, -7.2, 21.12], [6.99, -4.83, 21.12], [5.62, -2.49, 21.13], [4.29, -0.17, 20.91], [11.13, -7.21, 20.89], [9.7, -4.83, 20.84], [8.35, -2.45, 20.89], [7.03, -0.14, 21.14], [2.91, -7.22, 21.27], [12.44, -4.86, 21.28], [11.09, -2.5, 21.24], [9.74, -0.16, 21.19], [3.84, -3.0, 12.38], [6.37, -1.35, 12.54], [5.51, -5.59, 12.49], [8.08, -3.89, 12.58], [10.52, -2.18, 12.57], [7.28, -8.14, 12.45], [9.78, -6.39, 12.56], [12.23, -4.72, 12.59], [8.79, 0.41, 12.54], [3.1, -7.29, 12.5], [2.1, -0.42, 12.3], [1.67, -2.51, 12.3], [4.24, -0.88, 12.27], [3.4, -5.15, 12.26], [5.98, -3.35, 12.38], [8.46, -1.86, 12.15], [5.11, -7.73, 12.45], [7.76, -5.99, 12.37], [10.17, -4.3, 12.1], [6.8, 0.67, 12.3], [11.86, -6.77, 12.1], [10.79, 0.09, 12.21], [3.82, -3.01, 14.48], [5.94, -3.44, 14.47], [6.33, -1.29, 14.51], [8.44, -1.74, 14.55], [5.52, -5.55, 14.47], [7.68, -6.01, 14.47], [8.11, -3.88, 14.51], [10.16, -4.3, 14.6], [10.51, -2.12, 14.5], [1.74, -2.57, 14.47], [7.31, -8.16, 14.44], [6.7, 0.83, 14.45], [9.86, -6.48, 14.48], [11.87, -6.87, 14.57], [12.24, -4.67, 14.53], [3.45, -5.14, 14.54], [8.81, 0.39, 14.5], [10.89, -0.01, 14.48], [3.04, -7.28, 14.55], [5.19, -7.72, 14.48], [2.1, -0.45, 14.5], [4.21, -0.87, 14.46], [5.93, -3.38, 16.58], [8.06, -3.87, 16.64], [8.42, -1.75, 16.67], [10.51, -2.16, 16.69], [7.68, -6.03, 16.55], [9.78, -6.44, 16.64], [10.16, -4.29, 16.7], [12.25, -4.74, 16.72], [1.76, -2.53, 16.61], [3.85, -2.99, 16.62], [6.69, 0.78, 16.58], [8.78, 0.4, 16.67], [11.88, -6.86, 16.75], [3.09, -7.28, 16.7], [3.45, -5.16, 16.7], [5.56, -5.58, 16.59], [10.87, -0.0, 16.63], [2.12, -0.43, 16.62], [5.19, -7.73, 16.57], [7.29, -8.15, 16.58], [4.22, -0.85, 16.59], [6.32, -1.3, 16.65], [3.98, -0.01, 0.93], [5.33, -7.06, 0.96], [3.98, -4.71, 1.03], [2.64, -2.33, 1.09], [6.72, 0.05, 1.0], [8.08, -7.04, 0.98], [6.72, -4.69, 0.99], [5.35, -2.35, 1.01], [9.43, 0.01, 1.08], [10.77, -7.06, 1.02], [9.4, -4.69, 1.01], [8.08, -2.32, 1.03], [1.29, 0.03, 1.09], [2.66, -7.04, 1.12], [12.17, -4.72, 1.14], [10.8, -2.36, 1.12], [5.35, -0.77, 3.2], [6.71, -7.84, 3.21], [5.37, -5.48, 3.22], [4.02, -3.12, 3.26], [8.05, -0.77, 3.24], [9.4, -7.83, 3.23], [8.05, -5.49, 3.21], [6.71, -3.12, 3.21], [10.81, -0.77, 3.26], [12.14, -7.84, 3.24], [10.76, -5.49, 3.24], [9.41, -3.14, 3.25], [2.66, -0.77, 3.25], [4.02, -7.82, 3.28], [2.66, -5.47, 3.28], [1.3, -3.12, 3.28], [6.69, -1.56, 5.46], [8.03, -8.59, 5.49], [6.69, -6.28, 5.52], [5.36, -3.94, 5.5], [9.43, -1.56, 5.42], [10.77, -8.62, 5.42], [9.4, -6.26, 5.45], [8.05, -3.91, 5.45], [1.3, -1.57, 5.44], [2.65, -8.61, 5.44], [12.14, -6.25, 5.41], [10.79, -3.93, 5.42], [4.0, -1.56, 5.5], [5.37, -8.61, 5.5], [4.02, -6.26, 5.51], [2.65, -3.9, 5.49], [8.08, -2.31, 7.61], [6.71, 0.04, 7.62], [8.04, -7.07, 7.77], [6.67, -4.71, 7.76], [10.78, -2.39, 7.61], [9.43, -0.0, 7.6], [10.77, -7.04, 7.6], [9.42, -4.69, 7.62], [2.63, -2.29, 7.78], [1.2, -0.07, 7.61], [2.52, -7.06, 7.58], [12.16, -4.68, 7.63], [5.36, -2.38, 7.74], [4.04, -0.04, 7.69], [3.98, -4.63, 7.69], [9.47, -3.1, 9.84], [8.11, -0.76, 9.83], [9.63, -7.84, 9.85], [8.2, -5.43, 9.84], [12.13, -3.11, 9.85], [10.78, -0.77, 9.82], [12.25, -7.83, 9.81], [10.89, -5.48, 9.83], [4.05, -3.07, 10.25], [2.6, -0.67, 10.19], [2.67, -5.47, 9.87], [6.81, -3.04, 9.86], [5.42, -0.75, 9.89], [7.12, -7.79, 10.45], [5.62, -5.28, 10.51], [5.09, -7.21, 8.56]], "top_of_the_easiest_route_A": [[8.0, -3.96, 18.77], [10.11, -4.37, 18.76], [10.46, -2.0, 18.84], [1.76, -2.56, 18.61], [9.67, -6.52, 18.77], [11.78, -6.96, 18.81], [12.21, -4.51, 18.84], [3.54, -5.06, 18.79], [3.95, -3.01, 18.84], [5.96, -3.45, 18.52], [8.66, 0.41, 18.85], [10.9, -0.01, 18.61], [3.19, -7.45, 18.81], [5.22, -7.68, 18.72], [5.65, -5.52, 18.77], [7.66, -6.02, 18.47], [2.19, -0.53, 18.81], [4.23, -0.82, 18.7], [7.31, -8.08, 18.77], [6.63, 0.84, 18.51], [6.28, -1.28, 18.84], [8.4, -1.81, 18.75], [5.64, -7.23, 20.87], [4.22, -4.86, 20.9], [2.88, -2.5, 21.18], [1.54, -0.16, 21.24], [8.39, -7.2, 21.12], [6.99, -4.83, 21.12], [5.62, -2.49, 21.13], [4.29, -0.17, 20.91], [11.13, -7.21, 20.89], [9.7, -4.83, 20.84], [8.35, -2.45, 20.89], [7.03, -0.14, 21.14], [2.91, -7.22, 21.27], [12.44, -4.86, 21.28], [11.09, -2.5, 21.24], [9.74, -0.16, 21.19], [3.77, -3.02, 12.39], [6.28, -1.28, 12.37], [5.51, -5.6, 12.35], [8.03, -3.93, 12.56], [10.41, -2.2, 12.6], [7.15, -8.13, 12.33], [9.74, -6.42, 12.58], [12.16, -4.69, 12.61], [8.79, 0.43, 12.48], [2.96, -7.24, 12.5], [1.99, -0.46, 12.48], [1.6, -2.61, 12.35], [4.12, -0.86, 12.32], [3.39, -5.16, 12.25], [5.94, -3.5, 12.29], [8.41, -1.91, 12.11], [5.02, -7.72, 12.3], [7.68, -6.03, 12.29], [10.08, -4.31, 12.1], [6.82, 0.8, 12.32], [11.76, -6.62, 12.62], [10.71, -0.18, 12.66], [3.81, -3.03, 14.46], [5.9, -3.44, 14.42], [6.27, -1.3, 14.43], [8.36, -1.74, 14.54], [5.51, -5.58, 14.46], [7.62, -6.02, 14.44], [8.01, -3.86, 14.5], [10.1, -4.31, 14.61], [10.45, -2.23, 14.61], [1.7, -2.58, 14.51], [7.25, -8.15, 14.4], [6.64, 0.84, 14.44], [9.71, -6.4, 14.55], [11.82, -6.84, 14.62], [12.21, -4.66, 14.62], [3.43, -5.14, 14.53], [8.71, 0.37, 14.56], [10.84, -0.03, 14.6], [3.05, -7.24, 14.55], [5.14, -7.72, 14.45], [2.06, -0.46, 14.53], [4.16, -0.87, 14.44], [5.9, -3.41, 16.57], [8.03, -3.87, 16.64], [8.36, -1.75, 16.66], [10.47, -2.17, 16.71], [7.63, -6.04, 16.55], [9.75, -6.44, 16.65], [10.12, -4.29, 16.71], [12.23, -4.72, 16.74], [1.77, -2.58, 16.63], [3.84, -3.0, 16.61], [6.67, 0.79, 16.57], [8.75, 0.39, 16.69], [11.85, -6.86, 16.7], [3.08, -7.27, 16.71], [3.45, -5.16, 16.7], [5.54, -5.58, 16.59], [10.83, -0.02, 16.62], [2.11, -0.43, 16.64], [5.17, -7.71, 16.59], [7.26, -8.15, 16.56], [4.2, -0.83, 16.57], [6.28, -1.3, 16.6], [4.01, -0.0, 0.93], [5.37, -7.06, 0.96], [4.02, -4.71, 1.02], [2.68, -2.32, 1.07], [6.77, 0.06, 0.99], [8.13, -7.03, 0.97], [6.76, -4.69, 0.99], [5.38, -2.35, 1.01], [9.47, 0.01, 1.08], [10.82, -7.05, 1.04], [9.45, -4.69, 1.02], [8.12, -2.32, 1.03], [1.33, 0.04, 1.08], [2.69, -7.04, 1.1], [12.2, -4.7, 1.14], [10.84, -2.35, 1.12], [5.41, -0.76, 3.19], [6.78, -7.83, 3.18], [5.43, -5.47, 3.23], [4.07, -3.12, 3.24], [8.11, -0.77, 3.24], [9.49, -7.83, 3.21], [8.12, -5.49, 3.22], [6.77, -3.12, 3.2], [10.86, -0.76, 3.26], [12.21, -7.83, 3.26], [10.84, -5.48, 3.26], [9.46, -3.13, 3.25], [2.71, -0.76, 3.24], [4.09, -7.82, 3.27], [2.73, -5.48, 3.27], [1.36, -3.12, 3.28], [6.77, -1.55, 5.46], [8.15, -8.59, 5.42], [6.78, -6.27, 5.49], [5.44, -3.9, 5.49], [9.51, -1.56, 5.4], [10.86, -8.61, 5.42], [9.49, -6.27, 5.43], [8.12, -3.91, 5.44], [1.36, -1.52, 5.47], [2.74, -8.6, 5.46], [12.23, -6.26, 5.44], [10.86, -3.9, 5.43], [4.08, -1.55, 5.46], [5.44, -8.6, 5.47], [4.12, -6.26, 5.46], [2.74, -3.92, 5.46], [8.18, -2.34, 7.59], [6.79, 0.01, 7.7], [8.16, -7.06, 7.7], [6.81, -4.72, 7.68], [10.88, -2.31, 7.64], [9.51, -0.0, 7.58], [10.91, -7.07, 7.64], [9.53, -4.71, 7.6], [2.68, -2.37, 7.59], [1.35, 0.02, 7.87], [2.75, -6.99, 7.62], [12.22, -4.7, 7.6], [5.42, -2.34, 7.77], [4.11, 0.09, 7.56], [5.45, -7.06, 7.86], [4.15, -4.69, 7.75], [9.54, -3.2, 9.81], [8.28, -0.91, 9.73], [9.64, -7.86, 9.82], [8.28, -5.51, 9.85], [12.21, -3.08, 9.83], [12.11, -0.32, 10.57], [10.95, -5.47, 9.8], [4.21, -3.25, 10.34], [3.36, -0.97, 9.64], [2.72, -5.31, 9.77], [6.88, -3.21, 9.88], [5.82, -0.83, 10.37], [7.01, -7.88, 10.24], [5.43, -5.65, 10.19], [12.81, -8.05, 10.14]]}, "run_times": ["search for forms and paths on the learned potential PET-MAD, 16 runs (107 to 184 atoms): 2 to 3,549 s each on 8 vCPUs (AMD EPYC, Intel Xeon).", "search for forms and paths on the learned potential PET-MAD, 2 runs (183 to 185 atoms): 8,955 to 12,136 s each on 16 vCPUs (Intel Xeon).", "force constants on the learned potential PET-MAD, from which DFT's optimiser starts, 14 runs (183 to 184 atoms): 60 to 373 s each on 8 vCPUs (AMD EPYC, Intel Xeon).", "r²SCAN relaxations of forms, paths and saddles in the DFT code, 16 runs (183 to 184 atoms): 32 to 523 s each on one H100.", "r²SCAN single point, with a search for lower electronic states, in the DFT code, 10 runs (183 to 184 atoms): 56 to 74 s each on one H100.", "PBEsol stresses of the perfect crystal, for its lattice, in the DFT code (1 atoms): 5 s on 16 vCPUs (AMD EPYC).", "PBEsol single point, with a search for lower electronic states, in the DFT code, 6 runs (108 to 184 atoms): 28 to 39 s each on one H100.", "RPBE stresses of the perfect crystal, for its lattice, in the DFT code (1 atoms): 5 s on 16 vCPUs (AMD EPYC).", "RPBE single point, with a search for lower electronic states, in the DFT code, 6 runs (108 to 184 atoms): 30 to 50 s each on one H100.", "r²SCAN single point, with a search for lower electronic states, in the DFT code, 2 runs (108 to 184 atoms): 49 to 58 s each on one H200.", "PBEsol single point, with a search for lower electronic states, in the DFT code, 2 runs (108 to 184 atoms): 20 to 29 s each on one H200.", "RPBE single point, with a search for lower electronic states, in the DFT code, 2 runs (108 to 184 atoms): 27 to 30 s each on one H200.", "r²SCAN relaxations of forms, paths and saddles in the DFT code, 5 runs (107 to 108 atoms): 714 to 2,849 s each on 8 vCPUs (Intel Xeon).", "r²SCAN single point, with a search for lower electronic states, in the DFT code, 5 runs (107 to 108 atoms): 349 to 756 s each on 16 vCPUs (AMD EPYC, Intel Xeon, Intel Xeon 6975P-C).", "PBEsol single point, with a search for lower electronic states, in the DFT code, 2 runs (107 atoms): 165 to 234 s each on 16 vCPUs (AMD EPYC).", "RPBE single point, with a search for lower electronic states, in the DFT code, 2 runs (107 atoms): 187 to 243 s each on 16 vCPUs (AMD EPYC)."]}